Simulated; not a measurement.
{"formula": "Au4In3Ge", "space_group": "Pmm2", "property": "orbital make-up of the electronic states", "method": {"name": "r²SCAN, with Löwdin's projections of the states", "program": "our DFT code", "known_error": "In our tests on 61 crystals, our DFT code and VASP agreed within 0.05 eV on a centre and 1 point on a share nine times in ten, but another choice of orbitals often changes a share by 10 to 60% of itself, and typically moves a centre by 0.1 eV, or by 0.3 for an early metal's d and 0.7 for a metal's p."}, "notes": ["Our DFT code projects the states on free atoms' orbitals, made orthogonal by Löwdin's method, and our own script averages over energy, so counts and shares are approximate.", "A shell's centre is the mean energy of the middle 80% of its filled states, over all its element's atoms, and its marks are the means around their 10% and 90% points. Its count includes its share of the bonds, so a formally empty shell has one too.", "Energies are from the Fermi level, and states are counted down to −12 eV, or −17 for In 5s, In 5p, Ge 4s and Ge 4p. A shell may have gaps between its marks, so its centre is a mean and needn't be a level. Weight in a distant band can pull a mark far out, and the centre too.", "Densities of states are of both spins, and are converged to about 5%, except beside narrow peaks and in dips. Those at the Fermi level are averaged over about 0.1 eV, so beside a steep edge they take in its tail.", "The rest of the states lies in shells that aren't named, such as most elements' outer s, or in no orbital, as between the atoms. Most metals' empty p shells aren't projected on, so their neighbours' counts and shares take in part of that weight.", "These states are calculated without spin–orbit coupling, which would split Au 5d and In 5p."], "structure": {"cell": {"a": 3.675, "b": 4.216, "c": 10.58}, "sites": [["Au", "1a", 0, 0, 0], ["Au", "1b", 0, 0.5, 0.1846], ["Au", "1c", 0.5, 0, 0.5088], ["Au", "1d", 0.5, 0.5, 0.6975], ["In", "1a", 0, 0, 0.7423], ["In", "1b", 0, 0.5, 0.4496], ["In", "1c", 0.5, 0, 0.2419], ["Ge", "1d", 0.5, 0.5, 0.9504]], "relaxed_in": "r²SCAN", "starting_structure": "a guess, made by putting other elements into another crystal's structure, and relaxing or resizing it with learned potentials"}, "values": {"filled_shells": {"Au 5d": {"electrons_per_atom": 9.6, "centre_eV": -4.99, "lower_mark_eV": -6.3, "upper_mark_eV": -3.6}, "In 5s": {"electrons_per_atom": 1.4, "centre_eV": -5.33, "lower_mark_eV": -8.6, "upper_mark_eV": -1.0}, "In 5p": {"electrons_per_atom": 2.0, "centre_eV": -4.01, "lower_mark_eV": -8.2, "upper_mark_eV": -0.6}, "Ge 4s": {"electrons_per_atom": 1.8, "centre_eV": -7.86, "lower_mark_eV": -10.4, "upper_mark_eV": -2.0}, "Ge 4p": {"electrons_per_atom": 2.6, "centre_eV": -3.56, "lower_mark_eV": -6.9, "upper_mark_eV": -0.5}}, "states_at_the_fermi_level_per_eV_per_atom": 0.29, "mean_states_per_eV_per_atom_in_ranges_from_the_fermi_level": {"−1.5 to 0 eV": 0.33, "−0.3 to 0 eV": 0.31, "0 to 0.3 eV": 0.29, "0 to 1.5 eV": 0.34}, "shares_at_the_fermi_level_percent": {"In 5p": 37, "Ge 4p": 20, "In 5s": 13, "Au 5d": 12, "Ge 4s": 3, "the rest": 15}, "states_at_the_fermi_level_per_eV_per_atom_of_its_element": {"Au 5d": 0.071, "In 5s": 0.1, "In 5p": 0.28, "Ge 4s": 0.066, "Ge 4p": 0.47}}, "ground_state": {"method": "r²SCAN", "program": "our DFT code", "energy_above_hull_meV_per_atom": 57, "magnetic_order": "none"}, "notes_on_the_results": {"notes": ["Within 1.5 eV of the Fermi level the density of states, per eV and atom and averaged over about 0.1 eV, is highest (0.41) at the upper end of that range. Within 1.5 eV of the Fermi level it is lowest (0.28) at +0.10 eV."]}, "run_times": {"this_property": ["Our DFT code, r²SCAN single point with density of states (8 atoms, 360 k-points, 2,016-point k-mesh for the density of states): 42 s on 16 vCPUs (AMD EPYC)."]}}